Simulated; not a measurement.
{"subject": "Segregation of Ru to the Σ11 (113)[1-10] symmetric tilt boundary of Ir (fcc)", "series": ["Guests at the Σ11 (113)[1-10] symmetric tilt boundary of Ir (fcc), in which the guest changes", "Ru at the grain boundaries of Ir (fcc), in which the boundary changes", "Ru at the Σ11 (113)[1-10] symmetric tilt boundary of fcc metals, in which the host changes"], "method": "Plane-wave PAW r²SCAN, at a cutoff of 570 eV, with no spin–orbit coupling, zero-point energy or entropy. The periodic cell has 154 sites and one guest for every 0.86 nm² of the boundary, 9.0 Å from its images. Its size is fixed, and its second boundary, whose atoms are held, is 12.9 Å away. The learned potential PET-MAD proposed forms at the boundary from 19 starts. r²SCAN relaxed 4 of those forms, mostly the likeliest to be lowest. The perfect crystal, in a cell of 108 sites, was searched likewise. The starts had the guest both on sites and in holes, and an atom that it replaces goes to the perfect crystal. A guest beside a vacancy wasn't tried, and a large one may lie lower there. Relaxations ran to 0.015 eV/Å, looser than the program's default, on 4 k-points with a Gaussian smearing of 0.25 eV. Each energy is a single point on 28 k-points, at a smearing of 0.15 eV, with a search for lower electronic states, extrapolated to no smearing. In those the program solves a few k-points and interpolates to the rest, which isn't its default, and the search's trials take a coarser mesh. The other cells' meshes are about as dense. The other methods are such single points on r²SCAN's lowest structures, scaled to their own volume of Ir: PBEsol (360 eV, lengths × 0.9959) and RPBE (360 eV, lengths × 1.011). Neighbours are an element's atoms up to 1.25 times as far as its nearest. A segregation energy is a form's energy less that of the guest's lowest form in the perfect crystal, so a negative one means that the boundary binds it. Whether the guest would dissolve or precipitate isn't tested.", "known_errors": "In our tests on 14 cases in metals, twice the area moved the lowest segregation energy by 0.04 eV on average (6% of the mean size, and at most 0.20 eV), and the change in the work of separation by 0.05 eV on average (5% of the mean size, and at most 0.39 eV). Harder searches on other potentials found a form over 0.05 eV lower, in the bulk or at the boundary, in none of 40 random cases, and on the faces in 1 of 40.", "lab_check": "This sort missed its lab check, of segregation energies in metals. Differences between guests' enthalpies in one metal were off by 0.43 eV, or 139% of their measured size. The median of three of our higher-energy boundaries stood for a polycrystal. Ours is the lowest site's energy at 0 K, while a measurement is made hot, and averages over many sites.", "clean_boundary": {"method": "r²SCAN", "crystal": "fcc", "sigma": 11, "disorientation_deg": 50.48, "energy_J_m2": 0.605, "excess_volume_A": 0.13, "work_of_separation_J_m2": 5.66, "roomiest_hole_radius_A": 2.08, "roomiest_hole_radius_in_the_bulk_A": 1.92, "repeat_in_coincidence_cells": 1, "found_by": "A search of 2,755 trials on interatomic potentials, ranked by the learned PET-MAD, varied the grains' slide, the boundary's number of atoms and its repeat, at the crystal's composition. r²SCAN relaxed the lowest candidates, and this is the lowest of those that ended soundly, or the simplest that ties with it."}, "in_the_perfect_crystal": [{"form": "in place of Ir", "r²SCAN": {"site_without_the_guest": {"neighbours": "12 Ir at a mean 2.72 Å", "Voronoi_volume_A3": 14.2}, "guest_to_neighbours_A": {"Ir": [2.71, 2.71, 2.71, 2.71, 2.71, 2.71, 2.71, 2.71, 2.71, 2.71, 2.71, 2.71]}, "guest_Voronoi_volume_A3": 14.0, "largest_move_of_the_host_A": 0.01, "guest_Bader_charge_e": 0.38}}], "at_the_boundary": [{"form": "in place of Ir, 3.6 Å from the plane (the tightest site)", "such_places_per_nm2": 16.32, "r²SCAN": {"site_without_the_guest": {"neighbours": "12 Ir at a mean 2.71 Å", "Voronoi_volume_A3": 14.1}, "guest_to_neighbours_A": {"Ir": [2.66, 2.66, 2.69, 2.7, 2.7, 2.7, 2.7, 2.71, 2.71, 2.73, 2.73, 2.73]}, "guest_Voronoi_volume_A3": 14.0, "largest_move_of_the_host_A": 0.02, "guest_Bader_charge_e": 0.38, "segregation_energy_eV": -0.01}}, {"form": "in place of Ir, 2.3 Å from the plane", "such_places_per_nm2": 16.32, "r²SCAN": {"site_without_the_guest": {"neighbours": "12 Ir at a mean 2.72 Å", "Voronoi_volume_A3": 14.3}, "guest_to_neighbours_A": {"Ir": [2.65, 2.65, 2.67, 2.71, 2.71, 2.72, 2.73, 2.74, 2.74, 2.74, 2.74, 2.74]}, "guest_Voronoi_volume_A3": 14.1, "largest_move_of_the_host_A": 0.02, "guest_Bader_charge_e": 0.38, "segregation_energy_eV": -0.01}}, {"form": "in place of Ir, 1.3 Å from the plane", "such_places_per_nm2": 16.32, "r²SCAN": {"site_without_the_guest": {"neighbours": "11 Ir at a mean 2.70 Å", "Voronoi_volume_A3": 14.6}, "guest_to_neighbours_A": {"Ir": [2.57, 2.65, 2.65, 2.65, 2.65, 2.66, 2.71, 2.71, 2.76, 2.76, 2.79]}, "guest_Voronoi_volume_A3": 14.4, "largest_move_of_the_host_A": 0.02, "guest_Bader_charge_e": 0.38, "segregation_energy_eV": 0.04}}, {"form": "in place of Ir, on the plane (the roomiest site)", "such_places_per_nm2": 8.16, "r²SCAN": {"site_without_the_guest": {"neighbours": "12 Ir at a mean 2.75 Å", "Voronoi_volume_A3": 15.0}, "guest_to_neighbours_A": {"Ir": [2.71, 2.71, 2.73, 2.73, 2.73, 2.73, 2.74, 2.74, 2.74, 2.74, 2.8, 2.81]}, "guest_Voronoi_volume_A3": 14.8, "largest_move_of_the_host_A": 0.02, "guest_Bader_charge_e": 0.36, "segregation_energy_eV": 0.06}}], "lowest_form": {"segregation_energy_eV": {"r²SCAN": -0.01, "PBEsol": -0.01, "RPBE": -0.01}, "agreement": "In r²SCAN, PBEsol and RPBE the value is within 0.05 eV of zero."}, "cohesion": {"method": "The cell is parted at the weakest cut that was found for the clean boundary (others may be as weak) by 13 Å of vacuum, with a dipole correction, and relaxed. The change in the work of separation is the guest's energy on the faces less that in its lowest form at the boundary (Rice and Wang's measure), so a positive one strengthens it and a negative one embrittles it. This is ideal brittle parting, with no plasticity, and it matters only as far as the guest gathers there. r²SCAN relaxed 3 of the potential's forms on the faces.", "lab_check": "This sort passed its lab check, of the sign of a guest's effect on cohesion in metals. Most of those measurements are loose, and the size of the change is unchecked.", "with_the_guest_in_its_lowest_form_on_or_just_under_either_face": {"form": "in place of Ir, 3.3 Å beneath the outermost plane of a face", "r²SCAN": {"site_without_the_guest": {"neighbours": "12 Ir at a mean 2.73 Å", "Voronoi_volume_A3": 14.3}, "guest_to_neighbours_A": {"Ir": [2.66, 2.69, 2.7, 2.7, 2.7, 2.71, 2.71, 2.71, 2.72, 2.72, 2.78, 2.78]}, "guest_Voronoi_volume_A3": 14.1, "largest_move_of_the_host_A": 0.02, "guest_Bader_charge_e": 0.42, "change_in_work_function_eV": 0.0, "segregation_energy_eV": -0.05}, "change_in_work_of_separation_eV_per_guest": {"r²SCAN": -0.04, "PBEsol": -0.03, "RPBE": -0.04}, "at_this_coverage": {"r²SCAN": {"J_m2": -0.01, "percent_of_the_clean_work": -0.1}}, "agreement": "In r²SCAN, PBEsol and RPBE the value is within 0.05 eV of zero."}, "with_the_guest_left_where_that_cut_finds_it": "the same form"}, "structure": {"about": "The lowest form at the boundary, relaxed in r²SCAN, in Å, from the guest outwards. The boundary is normal to z.", "cell": [[9.516, -4.509, 0.0], [0.0, 9.017, 0.0], [0.0, 0.0, 25.764]], "atoms": "Ru 0.00 0.00 0.00; Ir 1.36 0.42 2.25; Ir -1.36 0.42 2.25; Ir 0.00 -2.44 -1.14; Ir 1.35 -0.40 -2.30; Ir -1.35 2.05 -1.14; Ir 1.35 2.05 -1.14; Ir -1.36 -0.40 -2.30; Ir 2.71 0.00 -0.01; Ir -2.71 0.00 -0.01; Ir 1.35 -2.04 1.20; Ir 0.00 2.45 1.20; Ir -1.36 -2.04 1.20; Ir 0.00 1.64 -3.46; Ir 2.72 -2.45 -1.14; Ir -2.72 -2.45 -1.14; Ir 2.71 2.46 1.21; Ir -2.72 2.46 1.21; Ir 0.00 -1.61 3.55; Ir 0.00 -4.08 2.26; Ir 4.08 0.42 2.26; Ir -4.08 0.42 2.26; Ir 1.36 -2.86 -3.46; Ir -1.36 -2.86 -3.46; Ir 2.72 1.64 -3.46; Ir -2.72 1.64 -3.46; Ir 4.07 -0.41 -2.31; Ir 0.00 -0.82 -4.63; Ir 0.00 4.10 -2.31; Ir 4.08 2.05 -1.14; Ir -4.08 2.05 -1.14; Ir -4.08 -0.41 -2.31; Ir -1.36 4.51 -0.01; Ir 1.36 -4.51 -0.01; Ir 4.07 -2.05 1.21; Ir -4.08 -2.05 1.21; Ir -2.72 -1.61 3.55; Ir 2.72 -1.61 3.55; Ir -1.36 2.89 3.55; Ir 1.36 2.89 3.55; Ir -1.36 0.41 4.84; Ir 1.36 0.41 4.84; Ir 2.72 -4.10 2.26; Ir 2.72 -0.82 -4.64; Ir -2.72 -0.82 -4.64; Ir -2.72 4.11 -2.31; Ir 1.36 1.24 -5.77; Ir -1.36 1.24 -5.77; Ir -2.72 4.92 2.26; Ir 4.08 -2.86 -3.46; Ir 2.72 -4.91 -2.31; Ir -4.07 4.51 -0.01; Ir 4.07 -4.51 -0.01; Ir 1.36 3.69 -4.63; Ir -1.36 3.69 -4.63; Ir -4.08 2.89 3.55; Ir -4.08 0.41 4.84; Ir 0.00 -4.10 4.84; Ir 4.08 0.42 4.84; Ir 0.00 2.46 5.89; Ir 1.36 -2.05 5.89; Ir -1.36 -2.05 5.89; Ir 0.00 -3.27 -5.77; Ir 2.72 -4.09 4.84; Ir 2.72 2.46 5.89; Ir -2.72 2.46 5.89; Ir 0.00 0.00 7.11; Ir 2.72 -3.27 -5.77; Ir 4.08 1.24 -5.77; Ir -4.08 1.24 -5.77; Ir -4.08 3.69 -4.63; Ir -1.36 -1.22 -6.99; Ir 1.36 -1.22 -6.99; Ir -2.72 4.92 4.84; Ir 4.08 -2.05 5.89; Ir -4.08 -2.05 5.89; Ir -2.72 0.00 7.11; Ir 2.72 0.00 7.11; Ir 0.00 3.29 -6.99; Ir 0.00 0.82 -8.04; Ir -4.08 6.15 -3.46; Ir 4.08 -5.33 -4.63; Ir 4.08 -6.12 3.55; Ir -4.08 -1.22 -6.99; Ir 4.08 -1.22 -6.99; Ir -2.72 3.29 -6.99; Ir -1.36 4.51 7.11; Ir 2.72 0.82 -8.04; Ir -2.72 0.82 -8.04; Ir 1.36 -4.51 7.11; Ir -2.72 5.75 -5.77; Ir 0.00 -2.45 8.24; Ir 1.36 2.06 8.24; Ir -1.36 2.06 8.24; Ir 1.36 -3.69 -8.04; Ir -1.36 -3.69 -8.04; Ir 2.72 -2.45 8.24; Ir -2.72 -2.45 8.24; Ir -4.08 4.51 7.11; Ir 4.08 -4.51 7.11; Ir 4.08 2.06 8.24; Ir -4.08 2.06 8.24; Ir 2.72 -5.73 -6.99; Ir 0.00 -1.66 -9.33; Ir -1.36 -0.41 9.41; Ir 1.36 -0.41 9.42; Ir 4.08 -3.69 -8.04; Ir 1.36 2.85 -9.33; Ir -1.36 2.85 -9.33; Ir 2.72 -1.66 -9.33; Ir -2.72 -1.66 -9.33; Ir 4.08 -0.41 9.42; Ir -4.08 -0.41 9.42; Ir 0.00 4.10 9.42; Ir -4.08 5.33 -8.04; Ir -4.08 2.85 -9.33; Ir -2.72 4.10 9.42; Ir 0.00 0.82 -10.62; Ir 0.00 1.64 10.57; Ir 2.72 -4.92 9.42; Ir 2.72 0.82 -10.62; Ir -2.72 0.82 -10.62; Ir -1.36 -2.87 10.57; Ir 1.36 -2.87 10.57; Ir -2.72 1.64 10.57; Ir 2.72 1.64 10.57; Ir 1.36 -3.69 -10.62; Ir -1.36 -3.69 -10.62; Ir 4.08 -2.87 10.57; Ir 0.00 -0.82 11.74; Ir -1.36 -1.22 -11.67; Ir 1.36 -1.22 -11.67; Ir 4.08 -6.17 -9.33; Ir 4.08 -3.69 -10.62; Ir -2.72 -0.82 11.74; Ir 2.72 -0.82 11.74; Ir 0.00 3.29 -11.67; Ir -1.36 3.69 11.74; Ir 1.36 3.69 11.74; Ir -4.08 -1.22 -11.67; Ir 4.08 -1.22 -11.67; Ir -2.72 3.29 -11.67; Ir -4.08 5.33 -10.62; Ir -4.08 6.15 10.57; Ir -4.08 3.69 11.74; Ir 1.36 1.24 12.88; Ir -1.36 1.24 12.88; Ir 2.72 -5.73 -11.67; Ir 0.00 -3.27 12.88; Ir 4.08 -5.33 11.74; Ir 2.72 -3.27 12.88; Ir 4.08 1.24 12.88; Ir -4.08 1.24 12.88; Ir -2.72 5.74 12.88"}, "run_times": ["relaxations with the learned potential PET-MAD, which propose the guest's sites, 3 runs (108 to 154 atoms): 85 to 356 s each on 16 vCPUs (AMD EPYC).", "r²SCAN relaxation, 4 runs (108 to 109 atoms): 135 to 591 s each on 8 vCPUs (AMD EPYC).", "r²SCAN single point, with a search for lower electronic states, in the DFT code (108 atoms): 302 s on 16 vCPUs (AMD EPYC).", "r²SCAN single point, with a search for lower electronic states, in the DFT code, 4 runs (108 to 154 atoms): 52 to 234 s each on one H200.", "PBEsol stresses of the perfect crystal, for its lattice, in the DFT code (1 atoms): 5 s on 16 vCPUs (AMD EPYC).", "PBEsol single point, with a search for lower electronic states, in the DFT code, 2 runs (108 atoms): 196 to 259 s each on 8 vCPUs (AMD EPYC).", "RPBE stresses of the perfect crystal, for its lattice, in the DFT code (1 atoms): 5 s on 16 vCPUs (AMD EPYC).", "RPBE single point, with a search for lower electronic states, in the DFT code, 2 runs (108 atoms): 175 to 401 s each on 8 vCPUs (AMD EPYC).", "r²SCAN relaxation, 2 runs (154 atoms): 15 s each on one H100.", "r²SCAN relaxation, 6 runs (154 atoms): 11 to 20 s each on one H200.", "r²SCAN single point, with a search for lower electronic states, in the DFT code, 5 runs (154 atoms): 69 to 123 s each on one H100.", "PBEsol single point, with a search for lower electronic states, in the DFT code (154 atoms): 894 s on 16 vCPUs (AMD EPYC).", "PBEsol single point, with a search for lower electronic states, in the DFT code (154 atoms): 30 s on one H100.", "RPBE single point, with a search for lower electronic states, in the DFT code (154 atoms): 917 s on 16 vCPUs (AMD EPYC).", "RPBE single point, with a search for lower electronic states, in the DFT code, 3 runs (154 atoms): 25 to 36 s each on one H200.", "r²SCAN relaxation, 3 runs (154 atoms): 437 to 779 s each on 16 vCPUs (AMD EPYC).", "PBEsol single point, with a search for lower electronic states, in the DFT code, 2 runs (154 atoms): 36 to 37 s each on one H200."]}